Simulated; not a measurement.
{"property": "the segregation of a surface solute to a step, and its effect on the step's energy", "crystal": "hcp Ru", "terrace": "(0001)", "step": "the B step (close-packed, with a triangular microfacet)", "guest": "Mo", "series": ["Solutes at the B step (close-packed, with a triangular microfacet) on Ru(0001), by the guest", "Mo as a solute at steps, by the surface and its step"], "method": "Plane-wave PAW DFT in VASP 6.6.1, in r²SCAN+rVV10, PBEsol and RPBE, with the datasets Mo_pv and Ru (made for PBE), a cutoff of 400 eV and 0.3 eV of first-order Methfessel–Paxton smearing, from which the energies are extrapolated to none. In rVV10, b is 11.95. PBEsol relaxed the atoms, keeping their symmetry, until no force passed 0.019 eV/Å, with rough real-space projectors and 5 k-points in the whole zone. Each method's energy is a single point on that structure, stretched to the method's own bulk lattice, on 9 k-points in PBEsol and as dense a mesh in the others. The guest began with 6 μB (shared over all its dataset's valence electrons) in every run, with collinear spins, from a density without spin. The guest's moment is that within its PAW sphere. There is no spin–orbit, zero-point or thermal term. No reconstruction was tried, though some real faces and edges have one. The slab is a (01-19) vicinal face of 138 atoms, about 5 layers thick with its lowest 69 atoms held, whose terraces are 10.5 Å wide on average, between A and B steps in turn. It has one guest in each 8.1 Å along the steps. All sites share that cell and k-mesh, and the single points have a dipole correction.", "definitions": "The guest took the place of one Ru atom in the top layer: in the terrace's middle, in the step's edge, or in its foot, which is the lower terrace's first bare row. It was also added against the step, where the next row would begin, and in each sort of hollow in the terrace's middle. Those slabs have one more Ru atom, which is counted at the bulk metal's energy, as if it came from a kink. Deeper sites, kinks and pairs of guests weren't tried, and any of them may lie lower. The binding is the lowest energy in the terrace's middle less the lowest at the step, so a positive one means that the guest gathers at steps. The ratio of occupancies is the Boltzmann factor of that alone, for dilute guests in equilibrium. The change in the step's energy is for moving one guest from the terraces to each 8.1 Å of step. Distances are PBEsol's, with the edge and the terrace's plane taken at the unrelaxed sites, and neighbours' coordinates are along the step, across it towards the lower terrace, and up from the terrace. A change in the work function is from the clean slab's, is converged only to about 0.04 eV, and is left out where a run's density hadn't settled enough for that.", "known_errors": "This method missed our check against 30 observations of whether a guest gathers at steps, which asked it to beat always guessing steps. The sign of r²SCAN+rVV10's binding was right in 27 of the 29 that it was run on, and PBEsol's and RPBE's in 28 of 30, exactly as many as by that guess. Every wrong sign was that of a binding within about 0.06 eV of zero, and r²SCAN+rVV10's for Fe in Pt compared unlike magnetic states. The test is weak: only two of the observed guests stay on terraces, several were seen as rows and not as single atoms, and it doesn't test the binding's size. Those counts are for our usual k-mesh. On a denser one, r²SCAN+rVV10's binding of S on Cu(100) goes from just under zero to 0.02 eV, which makes that sign wrong too. The cell's size is the largest numerical error that we found. In PBEsol tests of guests on Cu, Mo and Ru, terraces about 1.5 times as wide moved the binding by 0.01 to 0.12 eV, which is 5 to 40% of those over 0.1 eV. From five to seven layers, that of Cu in Mo ranged from 0.30 to 0.35 eV. From five to eight, that of In in Cu fell from 0.13 to 0.09 eV, though on a denser k-mesh only from 0.11 to 0.10. Denser meshes moved four guests' bindings by at most 0.02 eV (17%), but that of S on a thinner slab of Cu(100) from 0.03 to 0.06 eV. For 40 guests on Cu and Ag that we chose for their sensitivity to the mesh, one 1.4 times as dense each way as our usual one moved the bindings by a median of 0.03 eV and by at most 0.05 eV, and those over 0.1 eV by 4 to 30%. On Al, a mesh 1.7 times as dense each way as our usual one moved them by up to 0.05 eV, which took that of Ag from 0.25 to 0.20 eV (20%). Relaxing in each method moved those of In and O on Cu, which have no spin, by under 0.01 eV (5%). In r²SCAN+rVV10 it lowered that of Mo in Cu, whose moment differs between methods, by 0.03 eV (19%). Randomly moved starts found no lower site in four cases.", "binding_to_the_step_eV": {"r²SCAN+rVV10": 0.17, "PBEsol": 0.15, "RPBE": 0.19}, "agreement": "The methods agree on its sign, and their range is 25% of their mean.", "energies_relative_to_that_in_the_terrace_eV": {"in the edge": {"r²SCAN+rVV10": 0.03, "PBEsol": 0.02, "RPBE": 0.05}, "in the foot": {"r²SCAN+rVV10": -0.17, "PBEsol": -0.15, "RPBE": -0.19}, "added against the step": {"r²SCAN+rVV10": 0.67, "PBEsol": 0.67, "RPBE": 0.64}, "added on the terrace": {"r²SCAN+rVV10": 1.45, "PBEsol": 1.53, "RPBE": 1.31}}, "lowest_at_the_step": {"r²SCAN+rVV10": "in the foot", "PBEsol": "in the foot", "RPBE": "in the foot"}, "check_of_the_k_mesh": "On the relaxations' mesh, which is about 1.5 times as coarse each way, PBEsol's binding changes by +7 meV (5%), and its energies relative to the terrace by up to 10 meV. The values' own mesh usually errs by much less.", "log10_of_the_ratio_of_the_best_step_site's_occupancy_to_the_best_terrace_site's": {"25 °C": {"r²SCAN+rVV10": 2.9, "PBEsol": 2.5, "RPBE": 3.2}, "200 °C": {"r²SCAN+rVV10": 1.8, "PBEsol": 1.6, "RPBE": 2.0}, "400 °C": {"r²SCAN+rVV10": 1.3, "PBEsol": 1.1, "RPBE": 1.4}}, "change_in_the_step's_energy_at_this_coverage_meV_per_ang": {"r²SCAN+rVV10": -21, "PBEsol": -18, "RPBE": -23}, "clean_A_and_B_steps_mean_energy_from_thicker_slabs_meV_per_ang": {"r²SCAN+rVV10": 229, "PBEsol": 230, "RPBE": 187}, "sites": [{"site": 1, "place": "in the terrace", "nearest_atoms": "3 Ru beneath the surface at 2.56 to 2.57 Å and 6 Ru of the terrace at 2.70 to 2.74 Å", "above_the_terrace's_plane_ang": -0.04, "energy_relative_to_that_in_the_terrace_eV": {"r²SCAN+rVV10": 0.0, "PBEsol": 0.0, "RPBE": 0.0}, "change_in_the_work_function_eV": {"PBEsol": -0.01}, "moment_muB": {"r²SCAN+rVV10": 0.0, "PBEsol": 0.0, "RPBE": 0.0}, "neighbours_from_the_guest_ang": ["Ru 0.00 -1.54 -2.05", "Ru 1.34 0.78 -2.05", "Ru -1.34 0.78 -2.05", "Ru 1.35 -2.34 -0.01", "Ru -1.35 -2.34 -0.01", "Ru 2.70 -0.01 -0.01", "Ru -2.70 -0.01 -0.01", "Ru 1.34 2.39 -0.05", "Ru -1.34 2.39 -0.05"]}, {"site": 2, "place": "in the edge", "nearest_atoms": "1 Ru beneath the surface at 2.49 Å, 2 Ru of the foot at 2.54 Å, 2 Ru of the terrace at 2.64 Å and 2 Ru of the edge at 2.71 Å", "beyond_the_edge_ang": -0.07, "above_the_edge_ang": -0.12, "energy_relative_to_that_in_the_terrace_eV": {"r²SCAN+rVV10": 0.03, "PBEsol": 0.02, "RPBE": 0.05}, "change_in_the_work_function_eV": {"PBEsol": -0.04}, "moment_muB": {"r²SCAN+rVV10": 0.0, "PBEsol": 0.0, "RPBE": 0.0}, "neighbours_from_the_guest_ang": ["Ru 0.00 -1.49 -1.99", "Ru 1.35 0.88 -1.96", "Ru -1.35 0.88 -1.96", "Ru 1.35 -2.26 0.04", "Ru -1.35 -2.26 0.04", "Ru 2.71 -0.04 0.02", "Ru -2.71 -0.04 0.02"]}, {"site": 3, "place": "in the foot", "nearest_atoms": "2 Ru of the edge at 2.54 Å, 5 Ru beneath the surface at 2.67 to 2.75 Å, 2 Ru of the terrace at 2.69 Å and 2 Ru of the foot at 2.71 Å", "beyond_the_edge_ang": 0.82, "above_the_edge_ang": -2.04, "energy_relative_to_that_in_the_terrace_eV": {"r²SCAN+rVV10": -0.17, "PBEsol": -0.15, "RPBE": -0.19}, "change_in_the_work_function_eV": {"PBEsol": -0.01}, "moment_muB": {"r²SCAN+rVV10": 0.0, "PBEsol": 0.0, "RPBE": 0.0}, "neighbours_from_the_guest_ang": ["Ru -1.34 -0.94 1.95", "Ru 1.34 -0.94 1.95", "Ru 0.00 1.53 -2.19", "Ru -1.34 -0.80 -2.19", "Ru 1.34 -0.80 -2.19", "Ru -1.35 2.32 -0.12", "Ru 1.35 2.32 -0.12", "Ru 2.71 0.00 -0.05", "Ru -2.71 0.00 -0.05", "Ru -1.34 -2.39 -0.07", "Ru 1.34 -2.39 -0.07"]}, {"site": 4, "place": "added against the step", "nearest_atoms": "1 Ru of the foot at 2.43 Å, 2 Ru of the terrace at 2.43 Å and 2 Ru of the edge at 2.69 Å", "beyond_the_edge_ang": 2.28, "above_the_edge_ang": -0.29, "energy_relative_to_that_in_the_terrace_eV": {"r²SCAN+rVV10": 0.67, "PBEsol": 0.67, "RPBE": 0.64}, "change_in_the_work_function_eV": {"PBEsol": -0.12}, "moment_muB": {"r²SCAN+rVV10": 0.0, "PBEsol": 0.0, "RPBE": 0.0}, "neighbours_from_the_guest_ang": ["Ru 0.00 -1.54 -1.88", "Ru 1.40 0.86 -1.80", "Ru -1.40 0.86 -1.80", "Ru 1.35 -2.32 0.19", "Ru -1.35 -2.32 0.19"]}, {"site": 5, "place": "added on the terrace, in an hcp hollow", "nearest_atoms": "3 Ru of the terrace at 2.33 to 2.34 Å", "above_the_terrace's_plane_ang": 1.66, "energy_relative_to_that_in_the_terrace_eV": {"r²SCAN+rVV10": 1.45, "PBEsol": 1.53, "RPBE": 1.31}, "change_in_the_work_function_eV": {"PBEsol": -0.3}, "moment_muB": {"r²SCAN+rVV10": 0.0, "PBEsol": 0.0, "RPBE": 0.0}, "neighbours_from_the_guest_ang": ["Ru 0.00 -1.67 -1.62", "Ru 1.42 0.84 -1.65", "Ru -1.42 0.84 -1.65"]}, {"site": 6, "place": "added on the terrace, in an fcc hollow", "nearest_atoms": "3 Ru of the terrace at 2.32 to 2.33 Å", "above_the_terrace's_plane_ang": 1.67, "energy_above_this_place's_lowest_in_the_relaxations_eV": {"PBEsol": 0.48}, "moment_muB": {"PBEsol": 0.0}}], "clean_slab_in_PBEsol": {"work_function_eV": 4.86, "atom_of_the_terrace": {"neighbours_within_3.1_ang": 9, "filled_d_states'_centre_relative_to_the_Fermi_level_eV": -2.71}, "atom_of_the_foot": {"neighbours_within_3.1_ang": 11, "filled_d_states'_centre_relative_to_the_Fermi_level_eV": -3.09}, "atom_of_the_edge": {"neighbours_within_3.1_ang": 7, "filled_d_states'_centre_relative_to_the_Fermi_level_eV": -2.6}}, "bulk_lattices_ang": {"r²SCAN+rVV10": {"a": 2.701, "c": 4.253}, "PBEsol": {"a": 2.687, "c": 4.235}, "RPBE": {"a": 2.728, "c": 4.299}}, "run_times": ["r²SCAN+rVV10 fit of a bulk lattice, in VASP (2 atoms): 517 s on 16 vCPUs (AMD EPYC).", "PBEsol fit of a bulk lattice, in VASP (2 atoms): 189 s on 16 vCPUs (AMD EPYC).", "RPBE fit of a bulk lattice, in VASP (2 atoms): 158 s on 16 vCPUs (AMD EPYC).", "PBEsol relaxation of a slab, in VASP, 10 runs (46 to 139 atoms): 730 to 7,677 s each on 32 vCPUs (AMD EPYC, Intel Xeon).", "PBEsol relaxation of a slab, in VASP, which ended unfinished, 3 runs (139 atoms): 8,604 to 9,058 s each on 32 vCPUs (AMD EPYC).", "PBEsol single point of a slab, in VASP, 10 runs (138 to 139 atoms): 2,370 to 6,514 s each on 32 vCPUs (AMD EPYC, Intel Xeon).", "r²SCAN+rVV10 single point of a slab, in VASP, 8 runs (138 to 139 atoms): 6,024 to 13,694 s each on 32 vCPUs (AMD EPYC).", "RPBE single point of a slab, in VASP, 8 runs (138 to 139 atoms): 3,568 to 6,871 s each on 32 vCPUs (AMD EPYC, Intel Xeon)."]}